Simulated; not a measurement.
{"series": "Reactions with AlH3 in the gas: exchange of ligands, by its Al–H, at a precursor's iPr-amd", "what_changes": "the precursor, which may be a fragment of one or the product of its earlier exchanges, and may never have been made", "about": "These values are gathered from the members' own records, and the series may have further members that aren't given here. A pair of members is compared in the methods that have both. The methods disagree on it if two put it in opposite orders, each by more than any stated margin, and it's otherwise too close to tell if one is within that margin. Signs are counted likewise. A percentage is null where the mean size is within the margin. Agreement between methods doesn't show that they're right.", "quantities": [{"quantity": "the reaction's enthalpy at 298 K, in kJ/mol", "methods_and_checks": ["Single points in def2-TZVPD in PySCF, on ωB97X-D3(BJ) structures (or in a few cases ωB97X-V's) that the learned potential OrbMol-v2 proposed, with harmonic thermal terms. Each is one reaction of free molecules in the gas, which was listed by rule, and the pair may react faster in another way. Against measurements on small molecules, ωB97M-V missed three of our five marks. Its reaction enthalpies are off by 7 kJ/mol on average (8%) in 27 cases with no transition metal, which passed, and by 20 (24%) in 14 with one, which missed. Its 16 rates of abstraction are off threefold on average, which passed. Its 12 other rates are off twentyfold, and their changes between like cases by 106%, which missed. The worst are its only two of transition metals: Ti(NMe2)4 with NH3 is ten million times too slow, for no known reason, and Fe(CO)4 with H2, which changes spin, 20,000 times too fast. Its 20 activation energies are off by 7 kJ/mol (42%), which missed. In that order CCSD(T), which lacks that Ti case, is off by 6%, 16%, elevenfold, eightfold and 21%. Four more cases have no calculated rate. Nearly all the rates are of silanes and germanes, and none is of Mo, W, Ru, Rh or Ir, nor of an exchange between centres, a silylation, an addition to an oxo or a transfer of O."], "members": [{"member": "Co(iPr-amd)2 + AlH3 → CoH(iPr-amd) + AlH2(iPr-amd) (iPr-amd is N,N'-diisopropylacetamidinate, C8H17N2) (Co(iPr-amd)2 as a quartet) (CoH(iPr-amd) as a quartet)", "note": "Its own record has doubts.", "ωB97M-V": -46.7, "PW6B95-D3(BJ)": -51.8, "PBE0-D3(BJ)": -51.5, "r²SCAN-D4": -49.4}, {"member": "Cu(iPr-amd) + AlH3 → CuH + AlH2(iPr-amd) (iPr-amd is N,N'-diisopropylacetamidinate, C8H17N2)", "note": "Its own record has doubts.", "ωB97M-V": -150.1, "PW6B95-D3(BJ)": -151.8, "PBE0-D3(BJ)": -153.6, "r²SCAN-D4": -154.9}], "agreement": {"margin": 4.0, "all methods": {"on_each_member's_sign": {"agree": 2, "disagree": 0}, "on_each_pair's_order": {"agree": 1, "disagree": 0}}, "PW6B95-D3(BJ) against ωB97M-V": {"on_each_member's_sign": {"agree": 2, "disagree": 0}, "on_each_pair's_order": {"agree": 1, "disagree": 0}, "mean_difference": -3.4, "mean_absolute_difference_as_percent_of_the_mean_size": 3.5, "mean_absolute_difference_in_changes_between_members_as_percent_of_their_mean_size": 3.3}, "PBE0-D3(BJ) against ωB97M-V": {"on_each_member's_sign": {"agree": 2, "disagree": 0}, "on_each_pair's_order": {"agree": 1, "disagree": 0}, "mean_difference": -4.15, "mean_absolute_difference_as_percent_of_the_mean_size": 4.2, "mean_absolute_difference_in_changes_between_members_as_percent_of_their_mean_size": 1.3}, "r²SCAN-D4 against ωB97M-V": {"on_each_member's_sign": {"agree": 2, "disagree": 0}, "on_each_pair's_order": {"agree": 1, "disagree": 0}, "mean_difference": -3.75, "mean_absolute_difference_as_percent_of_the_mean_size": 3.8, "mean_absolute_difference_in_changes_between_members_as_percent_of_their_mean_size": 2.0}}}]}